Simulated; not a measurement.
{"property": "local vibrational modes of a defect", "host": "α-quartz SiO₂", "formula": "SiO2", "defect": "C on a site of Si paired with an interstitial Li", "symbol": "C_Si–Li_i", "charge": "-1", "space_group_of_the_host": "P3_221", "series": ["Local modes of C on a site of Si paired with another defect, in α-quartz SiO₂", "Local modes of C_Si–Li_i in α-quartz SiO₂, by charge", "Local modes of C_Si–Li_i(-1) across hosts"], "method": "Every value is calculated by DFT, and not measured, in the plane-wave PAW program VASP 6.6.1, and is in the meta-GGA r²SCAN unless it's under another method's name. The cell has 72 sites, on the lattice of r²SCAN in our DFT code, with one mean-value k-point, a cutoff of 500 eV and the PAW files C_GW_new, Li_sv_GW, O_GW_new and Si. Its charge has a uniform background, and its forces no correction for that. Each run began with a rough one in PBEsol, from neutral atoms, whose mismatch in charge can set off a BRMIX warning there. The form and spin that it starts from were the lowest at this charge in HSE06, in a search of many sites, shapes and spins in our DFT code, on an earlier build, in which this charge is stable for some Fermi levels. That leaves out states whose carrier spreads into the host's bands. Such a search misses a lower form in about 4% of cases. r²SCAN relaxed that start, and moved the light atom (C#1) by ±0.02 Å along three axes. The other force constants began as the perfect supercell's in r²SCAN, with guessed springs for new bonds. Those that a local mode needs were then calculated, by further moves along it, until at least 95% of it lay along calculated moves. That analysis is by our own code. To compare methods, the screened hybrid HSE06 and the GGAs PBEsol and RPBE were each set to relax the defect in that cell, and to move it there along the highest of those modes, up to three (only the highest of a degenerate set), allowing for a small change in their shape. All keep that one lattice. Each method's own would change its values. There is no dispersion term, spin–orbit coupling, temperature or zero-point expansion of the lattice.", "lab_check": "For modes of heavier atoms, r²SCAN passed a check against 45 measured lines in semiconductors, with none in an oxide. It found no mode for one. Its harmonic values of the rest were 2.0% off on average and 9% at worst, and its changes between defects in one host were 8% off, with the right sign in 269 of the 270 that were over 3%. HSE06 was about 2% off, and PBEsol and RPBE 3 to 4% too low. Over both H and heavier atoms, 45 isotope shifts were 4.6% off. Most of the measured lines were read in abstracts, reviews and tables, and no mode in a gap of the host's bands was among them.", "known_error": "In 95 defects in oxides, nitrides and other crystals with wide gaps, a cell of about twice this size changed local modes by 0.5% on average and 2.6% at most, but for one that relaxed otherwise. A 2×2×2 k-mesh changed those of about 120 defects by 0.2% on average and 3% at most. Harder PAW files at 950 eV changed 115 defects' modes by 0.5% on average and 7% at most. Moving every atom changed three defects' by at most 0.2%. A mode near a band's edge can count as local in one cell and not in another, and one can be missed if it's weakly localised, above all in a gap, or if it lies mostly on a displaced neighbour. Under 1,000 cm⁻¹ HSE06's values, which come from its forces, are now and then rough. ", "definitions": "A local mode here lies outside the perfect crystal's phonon bands (over 1% above their top, or in a gap and 2.5% clear of them), and has at least 30% of its kinetic energy on the light atoms and their neighbours. The defect's other atoms may have modes of their own, which are given apart, and only where they were calculated and lie over 2% above the bands. The point group is that of the atoms within about 3 Å of the defect, to 0.05 Å. Modes that it makes degenerate are given as one, at their mean, since the cell's shape and its k-points can split them, and can lower the point group too. Wavenumbers are harmonic unless they're called anharmonic, and are for each element's commonest isotope. Whether a mode shows in infrared absorption or Raman scattering isn't calculated. A light atom's force constants and own wavenumbers are with every other atom held, along its three principal axes, and aren't lines of a spectrum. Its quartiles are those of the wavenumbers among which its kinetic energy along that axis is shared once all atoms move. Inside the host's bands these are rough, since they rest mostly on the perfect crystal's force constants, and are no sharp lines. A small v is a vacancy.", "structure_in_r²SCAN": {"shape": "One Li lies between the sites, with 3 O at 1.73 to 2.25 Å. One C lies between the sites, with 2 O at 1.33 to 1.35 Å. A 4-fold site of Si is empty, 1.90 Å from the Li and 1.50 Å from the C. Those two atoms are 3.31 Å apart.", "point_group": "C1", "atoms_Å": {"C#1": "0.000 0.000 0.000", "O#2": "1.227 0.354 0.358", "O#3": "0.047 -0.155 -1.341", "Li#4": "2.048 -2.586 -0.253", "Si#5": "-1.326 -0.589 -2.143", "O#6": "-1.898 0.753 -2.840", "Si#7": "2.057 1.320 1.356"}, "largest_force_left_eV/Å": 0.009}, "electrons_in_r²SCAN": {"net_spin_μB": 0, "least_gap_within_one_spin_at_the_k_point_eV": 3.74, "energies_of_other_net_spins_above_it_unrelaxed_eV": {"2 μB": 2.2}}, "top_of_the_host's_phonon_bands_in_r²SCAN": "1226 cm⁻¹, from the force constants of a perfect cell of 144 sites. Those lack the long-range field of the longest longitudinal optical waves, which may lie higher, or in a gap. Without that field a gap among the optical bands can also close, and a mode in it then isn't listed.", "local_modes": [{"r²SCAN_wavenumber_cm⁻¹": 1304, "degeneracy": 1, "lies": "6% above the host's phonon bands", "motion": "It mainly stretches O#2–C#1.", "shares_of_its_kinetic_energy": {"O#2": 0.45, "C#1": 0.33, "O#3": 0.06}, "moves_for_a_longest_of_1": {"C#1": "-0.96 -0.18 0.15", "O#2": "0.85 0.39 0.36", "O#3": "-0.05 -0.06 -0.36", "Si#5": "0.07 0.03 0.08", "O#6": "-0.03 0.04 -0.04", "Si#7": "-0.05 -0.06 -0.08"}, "changes_of_bonds_with_those_moves": {"C#1–O#2": 1.88, "C#1–O#3": 0.52}, "direction_of_C#1's_move": "81° from the c axis", "isotopes_in_r²SCAN": [{"change": "¹³C in place of ¹²C at C#1", "wavenumber_cm⁻¹": 1288, "shift_cm⁻¹": -15.8}, {"change": "¹⁸O in place of ¹⁶O at O#2", "wavenumber_cm⁻¹": 1272, "shift_cm⁻¹": -31.6}], "by_method_cm⁻¹": {"r²SCAN": 1304, "HSE06": 1346, "PBEsol": 1269, "RPBE": 1252}, "methods'_range_as_%_of_their_mean": 7.3}, {"r²SCAN_wavenumber_cm⁻¹": 1018, "degeneracy": 1, "lies": "in the gap between the host's phonon bands, from 861 to 1062 cm⁻¹", "motion": "C#1 moves to and fro between O#2 and O#3, lengthening one distance as it shortens the other: an asymmetric stretch.", "shares_of_its_kinetic_energy": {"C#1": 0.44, "O#3": 0.17, "O#6": 0.09, "O#2": 0.07}, "moves_for_a_longest_of_1": {"C#1": "0.17 0.20 0.96", "O#2": "-0.27 -0.13 -0.18", "O#3": "0.22 -0.02 -0.50", "Si#5": "-0.09 -0.10 0.00", "O#6": "-0.17 0.27 -0.23", "Si#7": "-0.03 0.05 0.00"}, "changes_of_bonds_with_those_moves": {"C#1–O#2": -0.81, "C#1–O#3": 1.48}, "direction_of_C#1's_move": "15° from the c axis", "isotopes_in_r²SCAN": [{"change": "¹³C in place of ¹²C at C#1", "wavenumber_cm⁻¹": 999, "shift_cm⁻¹": -18.5}], "by_method_cm⁻¹": {"r²SCAN": 1018, "HSE06": 1064, "PBEsol": 1009, "RPBE": 975}, "methods'_range_as_%_of_their_mean": 8.7}, {"r²SCAN_wavenumber_cm⁻¹": 982, "degeneracy": 1, "lies": "in the gap between the host's phonon bands, from 861 to 1062 cm⁻¹", "shares_of_its_kinetic_energy": {"O#3": 0.38, "C#1": 0.25, "O#2": 0.13, "Si#5": 0.09, "Si#7": 0.07}, "moves_for_a_longest_of_1": {"C#1": "-0.90 -0.21 0.16", "O#2": "0.05 -0.26 -0.53", "O#3": "0.87 0.26 0.43", "Si#5": "-0.32 -0.09 -0.17", "O#6": "0.03 -0.06 0.03", "Si#7": "0.20 0.19 0.18"}, "changes_of_bonds_with_those_moves": {"C#1–O#2": 0.68, "C#1–O#3": -0.26}, "direction_of_C#1's_move": "80° from the c axis", "isotopes_in_r²SCAN": [{"change": "¹³C in place of ¹²C at C#1", "wavenumber_cm⁻¹": 972, "shift_cm⁻¹": -10.1}, {"change": "¹⁸O in place of ¹⁶O at O#3", "wavenumber_cm⁻¹": 962, "shift_cm⁻¹": -19.9}], "by_method_cm⁻¹": {"r²SCAN": 982, "HSE06": 994, "PBEsol": 944, "RPBE": 931}, "methods'_range_as_%_of_their_mean": 6.5}], "light_atoms_in_r²SCAN": [{"atom": "C#1", "neighbours_Å": {"O#2": 1.326, "O#3": 1.351}, "angle_between_them_°": 105, "principal_axes": [{"axis": "0.96 0.17 -0.21", "force_constant_eV/Å²": 41.8, "own_wavenumber_cm⁻¹": 973, "quartiles_cm⁻¹": [440, 980, 1300]}, {"axis": "0.17 0.22 0.96", "force_constant_eV/Å²": 33.2, "own_wavenumber_cm⁻¹": 868, "quartiles_cm⁻¹": [340, 1020, 1020]}, {"axis": "0.21 -0.96 0.18", "force_constant_eV/Å²": 3.89, "own_wavenumber_cm⁻¹": 297, "quartiles_cm⁻¹": [240, 310, 320]}]}], "bonds_by_method_Å": {"mean from C#1 to O#2 and O#3": {"r²SCAN": 1.339, "HSE06": 1.327, "PBEsol": 1.345, "RPBE": 1.355}}, "host_crystal": {"primitive_cell_Å": ["4.9192 0.0000 0.0000", "-2.4596 4.2602 0.0000", "0.0000 0.0000 5.4160"], "supercell_matrices": {"72 sites": [[-1, -2, -1], [1, 2, -1], [2, 0, -1]]}}, "run_times": ["r²SCAN relaxation, force constants and local modes, in VASP, in the small cell (73 atoms): 3,578 s on 16 vCPUs (Intel Xeon).", "HSE06 relaxation and displacements, in VASP, in the small cell (73 atoms): 4,834 s on 16 vCPUs (AMD EPYC).", "PBEsol relaxation and displacements, in VASP, in the small cell (73 atoms): 456 s on 16 vCPUs (Intel Xeon).", "RPBE relaxation and displacements, in VASP, in the small cell (73 atoms): 816 s on 16 vCPUs (AMD EPYC).", "r²SCAN single point at another spin, in VASP, in the small cell (73 atoms): 137 s on 16 vCPUs (AMD EPYC)."]}